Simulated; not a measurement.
{"title": "Diffusion of Re through ordered TiAlN₂, as an interstitial", "series": ["Guests in ordered TiAlN₂, between the sites", "Re in conducting nitrides, between the sites"], "method": "Plane-wave PAW DFT in our DFT code, in a neutral periodic cell of the ideal crystal, of fixed size, at 0 K, with no zero-point energy or spin–orbit coupling. The learned potential PET-OMat-S 1.0 proposed starting structures, and gives none of the values. r²SCAN relaxed them with quicker settings: a 2×2×2 k-mesh, a smearing of 0.2 eV, coarser grids, larger cores for a host's late metals, and plane waves that fade out around 390 eV. r²SCAN's energies are single points at those structures, on a 6×6×6 mesh (interpolated from a coarser one) with that cutoff at 510 eV and a search for lower electronic and magnetic states, and are extrapolated from a smearing of 0.1 eV to none. PBEsol, RPBE and optB86b-vdW gave single points on the coarse mesh, with spin only where r²SCAN has moments and with those structures stretched to each one's own lattice, and take r²SCAN's correction for the mesh.", "search": "The potential found 22 forms and tried 126 paths between them. r²SCAN then made 27 relaxations, screened the saddles that could matter by single points, and made 24 climbing-image elastic bands, from bent starts. No saddle's vibrations were calculated. The search lets the guest push out a host atom that stays near, but adds no other defect to the ideal crystal. This is diffusion through the perfect lattice, while in a real film grain boundaries are often much faster.", "definitions": "The migration barrier is the highest saddle of the lowest path found on which the guest can travel without end, over the defect's lowest form. The highest saddle over the guest's own element is the solution energy plus the barrier. The guest comes from hexagonal close-packed Re. A relaxation volume is by how much the defect would swell the crystal at a fixed shape (which the bulk modulus also assumes), and directions are on the conventional cell's three axes.", "known_errors": "Interstitials' barriers in compounds haven't been checked against measurements. In tests, a final mesh 1.6 times as dense moved 9 barriers by 0.01 eV on average (0.4% of their size, and 0.03 eV at most), and 21 vacancies' formation energies by 0.03 eV on average (1.4% of their size, and 0.13 eV at most). Cells of twice the size moved 14 barriers by 0.09 eV on average (3.0% of their size, and 0.39 eV at most), and 12 vacancies' formation energies by 0.07 eV on average (2.3% of their size, and 0.29 eV at most). VASP in our DFT code's place moved 7 barriers by 0.01 eV on average (0.3% of their size, and 0.02 eV at most), and 4 vacancies' formation energies by 0.01 eV on average (0.3% of their size, and 0.02 eV at most). The search can miss a lower path or form. Of 53 routes that a test searched again, twice as hard and with other potentials, 4 ended with a saddle or a resting form over 0.1 eV lower, and 2 with one that much higher, by up to 23% of the barrier. ", "host": {"name": "ordered TiAlN₂", "structure": "rock salt with its two metals in the γ-LiFeO₂ order, as a model of the random alloy", "space_group": "I4_1/amd (141)", "r²SCAN lattice constants, Å": [4.155, 4.155, 8.316], "r²SCAN bulk modulus, GPa": 278, "supercell": "128 sites, at least 11.75 Å from their images", "formation energy, eV per atom": {"r²SCAN": -1.56, "PBEsol": -1.51, "RPBE": -1.14, "optB86b-vdW": -1.54}, "r²SCAN mean Bader charges, e": {"Ti": 1.85, "Al": 2.54, "N": -2.19}}, "values": {"migration barrier, eV": {"r²SCAN": 1.72, "PBEsol": 1.43, "RPBE": 1.65, "optB86b-vdW": 1.55}, "solution energy, eV": {"r²SCAN": 11.31, "PBEsol": 11.02, "RPBE": 10.32, "optB86b-vdW": 10.82}, "highest saddle over the guest's own element, eV": {"r²SCAN": 13.04, "PBEsol": 12.45, "RPBE": 11.97, "optB86b-vdW": 12.37}, "directions": "That barrier is for travel in all three dimensions.", "agreement": "r²SCAN, PBEsol, RPBE and optB86b-vdW put the migration barrier from 1.43 to 1.72 eV, a spread of 17% of r²SCAN's value."}, "rates": {"about": "Each is log₁₀ of a rate in s⁻¹, as ν exp(−E/kT) with that functional's energy. ν is 4.2 THz, the frequency in a sine-shaped well of the limiting hop's r²SCAN height, length and mass. That leaves out the entropy and the number of equivalent hops, which can add two or more decades, and an error of 0.1 eV is 0.75 decades at 400 °C.", "one interstitial's passages over the highest saddle": {"100 °C": {"r²SCAN": -10.7, "PBEsol": -6.7, "RPBE": -9.7, "optB86b-vdW": -8.3}, "400 °C": {"r²SCAN": -0.3, "PBEsol": 1.9, "RPBE": 0.3, "optB86b-vdW": 1.0}, "800 °C": {"r²SCAN": 4.5, "PBEsol": 5.9, "RPBE": 4.9, "optB86b-vdW": 5.4}}}, "the lowest form, in r²SCAN": {"form": "The guest lies off the sites, 1.2 Å from the nearest. Empty or shared site: Al (1.2 Å from the guest). An atom of Al (2.2 Å from the guest) lies off the sites, 1.8 Å from an atom of N.", "guest's nearest atoms' distances, Å": {"N": [1.91, 1.96, 2.14], "Al": [2.17, 2.33], "Ti": [2.34, 2.44]}, "guest's Bader charge, e": -0.43, "guest's Bader volume, Å³": 15.9, "guest's moment, μB": 0.0, "relaxation volume, Å³": 28.5, "atoms around the guest (x y z from it, Å)": "N -1.69 -0.45 0.78; N 1.12 -0.39 -1.57; N 0.86 1.78 0.80; Al 1.46 -1.00 1.27; Al -1.57 -0.60 -1.61; Ti -1.36 1.73 0.80; Ti 0.90 1.71 -1.50; N -1.29 1.71 -1.51; Ti -1.16 -2.42 0.66; Ti 0.80 -2.41 -1.28; Ti -1.16 -0.44 2.70; N 0.99 -2.74 0.91; N 0.96 -0.46 2.91; N 3.11 -0.51 0.65; N -1.30 -2.58 -1.52; Al 0.87 1.62 2.78; Al 3.02 -0.46 -1.38; Ti 2.92 1.64 0.71"}, "the highest saddle, in r²SCAN": {"on a hop in which": "the guest moves 1.52 Å and an atom of Al moves 1.12 Å", "guest's nearest atoms' distances, Å": {"N": [1.95, 1.95, 2.2, 2.2], "Al": [2.08], "Ti": [2.2]}, "guest's Bader charge, e": 0.11, "guest's Bader volume, Å³": 13.8, "guest's moment, μB": 0.0, "relaxation volume, Å³": 26.1, "atoms around the guest (x y z from it, Å)": "N -0.86 1.74 0.16; N 1.74 -0.86 -0.16; Al -1.47 -1.48 0.00; Ti 1.56 1.55 0.00; N -0.72 -0.79 -1.93; N -0.79 -0.72 1.93; Ti -0.71 1.36 -2.01; Ti 1.37 -0.72 2.01; Al -0.78 1.47 2.12; Al 1.48 -0.78 -2.12; N 1.39 1.40 2.20; N 1.41 1.38 -2.21; Ti -2.78 1.31 0.01; Ti 1.32 -2.79 -0.01; N -3.10 -0.82 -0.13; N -0.81 -3.11 0.12"}, "path": {"about": "Energies here are r²SCAN's with the quicker settings, over form A, which is the lowest with the final ones. These hops can be repeated without end, and each round advances the guest by 2.08 Å along [0 0 1] on average.", "forms": {"A": {"energy, eV": 0.0, "form": "The guest lies off the sites, 1.2 Å from the nearest. Empty or shared site: Al (1.2 Å from the guest). An atom of Al (2.2 Å from the guest) lies off the sites, 1.8 Å from an atom of N."}}, "hops": [{"from": "A", "to": "A", "in which": "the guest moves 1.52 Å and an atom of Al moves 1.12 Å", "top, eV": 1.72}, {"from": "A", "to": "A", "in which": "the guest moves 0.76 Å", "top, eV": 0.36}]}, "run_times": ["r²SCAN relaxation of the perfect supercell, in our DFT code (128 atoms): 61 s on 16 vCPUs (AMD EPYC).", "r²SCAN single points at the full cutoff, on the fine mesh with a search for lower electronic states, and on the coarse mesh, in our DFT code (128 atoms): 960 s on 16 vCPUs (AMD EPYC).", "single points in PBEsol, RPBE, optB86b-vdW, in our DFT code (128 atoms): 77 s on 8 vCPUs (AMD EPYC).", "relaxations of a reference crystal or molecule in each functional, in our DFT code, 10 runs (1 to 8 atoms): 6 to 107 s each on 8 vCPUs (AMD EPYC, Intel Xeon).", "a search for forms and paths with the learned potential PET-OMat-S 1.0, which only proposes structures, 2 runs (129 atoms): 2,166 to 2,469 s each on 8 vCPUs (AMD EPYC, Intel Xeon).", "a stretch of the search for the lowest path, which is many r²SCAN relaxations and elastic bands, in our DFT code (129 atoms): 513 s on one H100.", "r²SCAN single points at the full cutoff, on the fine mesh with a search for lower electronic states, and on the coarse mesh, in our DFT code, 3 runs (129 atoms): 40 to 73 s each on one H100.", "single points in PBEsol, RPBE, optB86b-vdW, in our DFT code (129 atoms): 19 s on one H100."]}